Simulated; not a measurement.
{"material": "Pnma Ni₂Si(101) on P6₃/mmc Mg₃BN₃(10-12)", "family": "metals on semiconductors and insulators", "design": {"substrate": "Mg3BN3", "film": "Ni2Si", "fit": 1}, "method": "One abrupt interface between two stoichiometric slabs in vacuum, at 0 K, with the film strained to the substrate. Indices are on the axes of each space group's standard setting. Each crystal was relaxed beforehand in r²SCAN+rVV10 in VASP. The learned potential PET-MAD ranked its faces and endings, and with D3 chose the arrangement, and but for magnetic metals and some other magnets set the film's thinning and inner displacements and each slab's far face, which DFT holds as they are. r²SCAN+rVV10 in our DFT code (PAW, 480 eV, dipole correction) relaxed up to 6 Å on each side of the interface, and the same atoms of each slab alone, for up to three pairs of endings. The values are those of the pair with the highest work of separation less the cost of its two cuts, which is the potential's less what the bare slabs gain in DFT. That pair's bare substrate is then looked up in a table, made once beforehand, of the slabs that this library's calculations relaxed for the same cut of that face. The lowest in the same cell and on the same k-mesh is taken, unless one on another mesh, or in a smaller cell that tiles this one, is clearly lower. Any with more paired anions is passed over. The table's slab is run as it stands, in this cell and on this k-mesh, and here it's 0.32 J/m² lower than the search's own. So the work of separation, the substrate's bare levels and the dipole are that slab's. The bare film is the search's own, and may not be its lowest. The field that carries the joined cell's band edges to the interface is still fitted with the search's own slab. Band edges are those of the unstrained bulk crystals in HSE06, plus any spin–orbit shift, lined up by the atoms' potentials in each slab's middle, and followed to the interface along any field there.", "check_against_measurements": {"summary": "The barriers were compared with published measurements on 249 pairs, whatever face was measured and with a pair's two barriers related by its measured gap, and were 0.45 eV off for electrons and 0.53 for holes (root mean square), with the largest misses on wide gaps. Their differences between two substrates under one metal beat predicting none, though for electrons only narrowly without the gaps of over 5 eV, but those between two metals on one substrate didn't: they were 0.44 eV off against 0.38, though 70% of those measured at 0.2 eV or more had the right sign. The works were compared with those of 62 pairs, mostly from liquid drops on ceramics or glass and then raised by 28% (the median by which the solid metals' calculated surface energies exceed their liquids' measured surface tensions), and were 0.76 J/m² too high on average, most of all on nitrides, SiC and diamond, and their differences were worse than predicting none (1.04 against 0.54 J/m²). The dipole is unchecked. Where two metals' barriers were calculated to differ by 0.65 eV or more, the measured difference was typically a third of that, so a ranking of metals is the calculation's, and may not hold in real contacts. The 25 electron barriers that were calculated at 0.6 eV or less, with 1.5 eV or more for holes, were 0.5 eV too low on average. About a fifth of the library was added after this comparison: most of its magnets, ordered alloys and semimetals, every crystal of over 24 atoms, and those with Pr, Nd or a noble gas. Eleven electron barriers with those metals, seven of them Cr's, were then 0.77 eV off, or 0.43 without Cr on BN, which was 2.2 eV too low. Three more were stopped unfinished.", "properties": {"electron barrier": {"bar": "missed, with an error in a change of substrate of 0.63 eV, against a bar of 0.40 and 1.31 for predicting no change", "least_change_taken_as_resolved": "0.65 eV"}, "hole barrier": {"bar": "missed, with an error in a change of substrate of 0.80 eV, against a bar of 0.40 and 1.71 for predicting no change", "least_change_taken_as_resolved": "0.8 eV"}}, "failed": {"a barrier's change between two metals on one substrate": "an error of 0.44 eV, against a bar of 0.40 and 0.38 for predicting no change", "work of separation": "an error in a change of 1.04 J/m², against a bar of 0.45 and 0.54 for predicting no change"}}, "known_limit": "Against measurements of liquid metals on crystals with a gap, this method's works of separation did worse than predicting no change. They are those of ideal, clean faces, and can be many times the measured ones, above all on diamond, SiC and nitrides.", "warnings": ["Nothing tests how far the two crystals would react in time, or whether this interface could be grown. Other faces, endings or oxygen contents can give very different values."], "caution": "Some of these results are doubtful; see the notes after them.", "substrate": {"formula": "Mg3BN3", "space_group": "P6_3/mmc", "lattice_lengths_A": [3.521, 3.521, 15.99], "face": "(10-12)", "cells_in_the_ending": 1, "outer_planes_before_relaxing": "Mg₂, MgN₃ at 1.0 Å, MgB₂ at 1.5 Å, N₃ at 1.9 Å (the cut goes through a plane of Mg₄, and leaves it partly filled, with Mg₂)", "on_the_relaxed_bare_face": "each element's outermost atom lies at a depth of 0.0 Å for Mg, 0.2 Å for N and 1.0 Å for B", "hse06_gap_eV": 2.58, "r2scan_rvv10_gap_without_spin_orbit_coupling_eV": 1.81, "spin_orbit_coupling_included": false, "bare_ionisation_energy_eV": null, "bare_electron_affinity_eV": null}, "film": {"formula": "Ni2Si", "space_group": "Pnma", "lattice_lengths_A": [4.913, 3.698, 6.996], "face": "(101)", "cells_in_the_ending": 1, "outer_planes_before_relaxing": "NiSi, Ni₂Si at 0.7 Å, Ni at 1.2 Å, NiSi at 2.2 Å", "on_the_relaxed_bare_face": "each element's outermost atom lies at a depth of 0.0 Å for Si and 0.2 Å for Ni", "note": "The lattice lengths are the unstrained crystal's, and the bare levels the strained film's.", "bare_work_function_eV": 5.0}, "fit": "2 cells of Ni₂Si(101) on 1 of Mg₃BN₃(10-12), with [010] along [1-210], in 60.3 Å² and 170 atoms; the film is strained by +0.1% and −4.8% in the plane and +3.4% along its normal", "values": {"electron_barrier_eV": 0.53, "hole_barrier_eV": 2.05, "work_of_separation_J_per_m2": 1.87, "shortest_distance_across_A": 1.77, "interface_dipole_eV": null}, "standard_errors": {"electron_barrier_eV": 0.26, "hole_barrier_eV": 0.26, "work_of_separation_J_per_m2": 0.05, "shortest_distance_across_A": 0.01, "interface_dipole_eV": null}, "definitions": {"electron_barrier_eV": "The substrate's conduction edge less the Fermi level.", "hole_barrier_eV": "The Fermi level less the substrate's valence edge.", "work_of_separation_J_per_m2": "The energy to part the interface into two relaxed slabs, with the film still strained.", "shortest_distance_across_A": "The shortest distance between an atom of the substrate and one of the film.", "interface_dipole_eV": "How far joining raises the film's levels against the substrate's, from where a common vacuum level puts them.", "standard_errors": "Rough allowances for tied endings or joined cells, a field in a slab, charge in r²SCAN's bands or a semimetal's gap on the k-mesh. They aren't statistical, and leave out the method's own error."}, "search": ["the learned potential PET-MAD, with D3's dispersion, relaxed 96 placings of 6 pairs of endings, and has a work of separation of 2.36 J/m² for this one, against its own bare slabs", "Mg₃BN₃ ends, before relaxing and in one cell of its face, in Mg₂, MgN₃ at 1.0 Å, MgB₂ at 1.5 Å, N₃ at 1.9 Å (the cut goes through a plane of Mg₄, and leaves it partly filled, with Mg₂)", "Ni₂Si ends, before relaxing and in one cell of its face, in NiSi, Ni₂Si at 0.7 Å, Ni at 1.2 Å, NiSi at 2.2 Å"], "other_endings": ["with Ni₂Si ending in NiSi, Ni₂ at 0.5 Å, NiSi at 1.0 Å, NiSi at 2.1 Å, the search's own cells rank 0.04 J/m² behind in the same DFT, and that pair was taken no further", "with Mg₃BN₃ ending in N, Mg₂ at 0.8 Å, MgN₂ at 2.0 Å, MgB₂ at 2.5 Å (the cut goes through a plane of MgN₃, and leaves it partly filled, with N), the search's own cells rank 0.13 J/m² behind in the same DFT, and that pair was taken no further", "another pair of endings ties with the first, in this ranking or in the potential's alone, so its values could have come first"], "bonding": "shortest distance across 1.77 Å (Si–N, the film's atom first); contacts within 1.17 times their covalent radii and 0.7 Å of both atoms' shortest: Si–N 3.3 per nm² at 1.77–1.82 Å, Ni–N 1.7 per nm² at 1.92 Å, Si–Mg 5.0 per nm² at 2.50–2.74 Å, Ni–Mg 13.3 per nm² at 2.57–3.02 Å", "structure": {"cell_A": [[3.521, 0.0, 0.0], [0.0, 17.114, 0.0], [0.0, 0.0, 46.08]], "symbols": "Mg Mg N N N Mg B B Mg N N N Mg Mg Mg Mg N N N Mg B B Mg N N N Mg Mg Mg Mg N N N Mg B B Mg N N N Mg Mg Mg Mg N N N Mg B B Mg N N N Mg Mg Mg Mg N N N Mg B B Mg N N N Mg Mg Mg Mg N N N Mg B B Mg N N N Mg Mg Mg Mg N N N Mg B B Mg N N N Mg Mg Si Ni Ni Ni Si Ni Ni Si Ni Ni Ni Si Si Ni Ni Ni Si Ni Ni Si Ni Ni Ni Si Si Ni Ni Ni Si Ni Ni Si Ni Ni Ni Si Si Ni Ni Ni Si Ni Ni Si Ni Ni Ni Si Si Ni Ni Ni Si Ni Ni Si Ni Ni Ni Si Si Ni Ni Ni Si Ni Ni Si Ni Ni Ni Si", "substrate_atoms": 98, "positions_from_the_learned_potential_A": [[1.79, 5.33, 7.07], [0.04, 7.93, 7.05], [0.97, 11.63, 8.2], [1.79, 3.4, 7.89], [0.04, 6.02, 7.68], [3.32, 16.73, 8.2], [0.49, 10.43, 8.33], [1.7, 2.09, 8.14], [0.03, 4.12, 8.71], [3.19, 14.86, 8.72], [0.13, 9.13, 8.65], [1.59, 0.81, 8.52], [2.78, 12.8, 8.66], [0.1, 7.0, 9.63], [1.43, 14.88, 9.81], [1.91, 9.18, 9.89], [1.82, 12.95, 10.71], [0.06, 4.31, 10.75], [1.85, 7.2, 10.59], [1.72, 0.79, 10.72], [1.76, 11.7, 11.11], [0.01, 3.04, 11.15], [1.82, 5.32, 11.35], [1.73, 16.07, 11.54], [1.77, 10.4, 11.56], [3.48, 1.76, 11.53], [1.79, 14.19, 12.33], [1.76, 7.94, 12.51], [3.52, 16.5, 12.51], [3.52, 10.21, 12.73], [3.52, 14.02, 13.45], [1.76, 5.46, 13.45], [3.52, 8.31, 13.46], [0.0, 2.01, 13.68], [3.52, 12.77, 13.93], [1.76, 4.21, 13.93], [3.52, 6.41, 14.18], [0.0, 0.11, 14.41], [3.52, 11.52, 14.41], [1.76, 2.96, 14.41], [0.0, 15.33, 15.13], [3.52, 9.03, 15.36], [1.76, 0.48, 15.36], [1.76, 11.29, 15.58], [1.76, 15.1, 16.3], [3.52, 6.55, 16.3], [1.76, 9.39, 16.31], [1.76, 3.1, 16.53], [1.76, 13.85, 16.78], [3.52, 5.3, 16.78], [1.76, 7.49, 17.03], [1.76, 1.2, 17.26], [1.76, 12.6, 17.26], [3.52, 4.05, 17.26], [1.76, 16.41, 17.98], [1.76, 10.12, 18.2], [3.52, 1.56, 18.2], [3.52, 12.38, 18.43], [3.52, 16.19, 19.15], [1.76, 7.63, 19.15], [3.52, 10.48, 19.15], [0.0, 4.19, 19.38], [3.52, 14.94, 19.63], [1.76, 6.38, 19.63], [3.52, 8.58, 19.88], [0.0, 2.29, 20.1], [3.52, 13.69, 20.11], [1.76, 5.13, 20.11], [0.0, 0.39, 20.83], [0.0, 11.34, 21.04], [1.76, 2.67, 21.02], [1.76, 13.57, 21.4], [1.76, 0.05, 21.99], [0.0, 8.75, 21.99], [1.76, 11.68, 22.1], [1.76, 5.26, 22.13], [1.77, 15.98, 22.62], [3.52, 7.47, 22.33], [1.76, 9.74, 22.66], [1.76, 3.4, 22.95], [1.77, 14.77, 23.23], [3.52, 6.18, 22.7], [1.76, 1.43, 23.59], [1.76, 12.28, 24.1], [3.52, 3.8, 23.81], [0.01, 14.68, 24.53], [3.52, 1.19, 24.65], [1.76, 10.0, 24.76], [3.52, 12.71, 25.28], [3.51, 6.54, 24.68], [0.01, 0.08, 25.44], [1.75, 8.7, 25.07], [3.52, 10.62, 25.76], [3.5, 4.72, 25.85], [0.04, 16.04, 26.09], [1.75, 7.38, 25.19], [3.49, 2.46, 26.18], [1.74, 5.9, 26.57], [1.74, 15.41, 39.03], [3.5, 17.04, 38.75], [1.74, 13.16, 38.36], [3.5, 11.17, 38.44], [1.74, 9.85, 38.33], [3.5, 14.83, 37.76], [1.74, 16.48, 36.94], [3.5, 12.77, 36.87], [1.74, 11.4, 36.55], [3.5, 1.01, 36.46], [1.74, 14.07, 35.97], [3.5, 15.82, 35.69], [1.74, 1.13, 35.01], [3.5, 11.43, 34.74], [1.74, 15.95, 34.25], [3.5, 14.06, 34.22], [1.74, 12.68, 34.06], [3.5, 0.5, 33.71], [1.74, 10.73, 32.94], [3.5, 15.6, 32.47], [1.74, 14.21, 32.3], [3.5, 12.39, 32.22], [1.74, 16.86, 31.88], [3.5, 10.13, 31.65], [1.74, 12.63, 30.65], [3.5, 14.3, 30.38], [1.74, 10.29, 30.22], [3.5, 16.76, 30.08], [1.74, 15.54, 29.38], [3.5, 11.93, 29.42], [1.74, 13.47, 28.41], [3.5, 9.83, 28.43], [1.73, 0.1, 27.79], [3.51, 15.25, 27.84], [1.74, 11.13, 27.86], [3.51, 12.97, 27.03], [1.74, 6.85, 39.03], [3.5, 8.48, 38.75], [1.74, 4.6, 38.36], [3.5, 2.61, 38.44], [1.74, 1.29, 38.33], [3.5, 6.27, 37.76], [1.74, 7.92, 36.94], [3.5, 4.22, 36.87], [1.74, 2.84, 36.55], [3.5, 9.57, 36.46], [1.74, 5.51, 35.97], [3.5, 7.27, 35.69], [1.74, 9.68, 35.01], [3.5, 2.87, 34.74], [1.74, 7.4, 34.25], [3.5, 5.51, 34.22], [1.74, 4.12, 34.06], [3.5, 9.06, 33.71], [1.74, 2.1, 32.92], [3.5, 7.09, 32.53], [1.74, 5.69, 32.4], [3.5, 3.75, 32.41], [1.74, 8.41, 31.94], [3.5, 1.45, 31.61], [1.74, 3.83, 31.01], [3.5, 5.58, 30.71], [1.74, 1.5, 30.18], [3.5, 8.38, 30.2], [1.74, 6.96, 30.01], [3.5, 3.24, 29.78], [1.74, 4.94, 28.97], [3.49, 1.3, 28.54], [1.74, 8.47, 28.3], [3.5, 6.63, 28.48], [1.73, 2.71, 28.05], [3.5, 4.44, 27.67]], "relaxed_positions_A": [[1.79, 5.33, 7.07], [0.04, 7.93, 7.05], [0.97, 11.63, 8.2], [1.79, 3.4, 7.89], [0.04, 6.02, 7.68], [3.32, 16.73, 8.2], [0.49, 10.43, 8.33], [1.7, 2.09, 8.14], [0.03, 4.12, 8.71], [3.19, 14.86, 8.72], [0.13, 9.13, 8.65], [1.59, 0.81, 8.52], [2.78, 12.8, 8.66], [0.1, 7.0, 9.63], [1.43, 14.88, 9.81], [1.91, 9.18, 9.89], [1.82, 12.95, 10.71], [0.06, 4.31, 10.75], [1.85, 7.2, 10.59], [1.72, 0.79, 10.72], [1.76, 11.7, 11.11], [0.01, 3.04, 11.15], [1.82, 5.32, 11.35], [1.73, 16.07, 11.54], [1.77, 10.4, 11.56], [3.48, 1.76, 11.53], [1.79, 14.19, 12.33], [1.76, 7.94, 12.51], [3.52, 16.5, 12.51], [3.52, 10.21, 12.73], [3.52, 14.02, 13.45], [1.76, 5.46, 13.45], [3.52, 8.31, 13.46], [0.0, 2.01, 13.68], [3.52, 12.77, 13.93], [1.76, 4.21, 13.93], [3.52, 6.41, 14.18], [0.0, 0.11, 14.41], [3.52, 11.52, 14.41], [1.76, 2.96, 14.41], [0.0, 15.33, 15.13], [3.52, 9.03, 15.36], [1.76, 0.48, 15.36], [1.76, 11.29, 15.58], [1.76, 15.1, 16.3], [3.52, 6.55, 16.3], [1.76, 9.39, 16.31], [1.76, 3.1, 16.53], [1.76, 13.85, 16.78], [3.52, 5.3, 16.78], [1.76, 7.49, 17.03], [1.76, 1.2, 17.26], [1.76, 12.6, 17.26], [3.52, 4.05, 17.26], [1.76, 16.41, 17.98], [1.76, 10.12, 18.2], [3.52, 1.56, 18.2], [3.52, 12.38, 18.43], [3.52, 16.19, 19.15], [1.76, 7.63, 19.15], [3.52, 10.48, 19.15], [0.0, 4.19, 19.38], [3.52, 14.94, 19.63], [1.76, 6.38, 19.63], [3.52, 8.58, 19.88], [0.0, 2.29, 20.1], [3.52, 13.69, 20.11], [1.76, 5.13, 20.11], [0.0, 0.39, 20.83], [-0.0, 11.37, 21.03], [1.76, 2.66, 21.03], [1.76, 13.59, 21.41], [1.76, 0.06, 21.98], [-0.0, 8.74, 21.99], [1.76, 11.69, 22.1], [1.76, 5.26, 22.12], [1.76, 15.98, 22.61], [3.52, 7.45, 22.32], [1.76, 9.74, 22.64], [1.76, 3.39, 22.96], [1.76, 14.78, 23.22], [3.52, 6.16, 22.69], [1.76, 1.41, 23.6], [1.76, 12.23, 24.12], [3.52, 3.8, 23.83], [-0.0, 14.67, 24.53], [3.52, 1.16, 24.65], [1.76, 10.03, 24.74], [3.51, 12.71, 25.32], [3.51, 6.54, 24.66], [0.0, 0.04, 25.44], [1.75, 8.72, 25.01], [3.51, 10.61, 25.8], [3.51, 4.76, 25.85], [0.01, 16.01, 26.09], [1.75, 7.41, 25.12], [3.49, 2.42, 26.2], [1.75, 6.05, 26.62], [1.74, 15.38, 39.11], [3.5, 17.01, 38.83], [1.74, 13.13, 38.44], [3.51, 11.14, 38.52], [1.74, 9.82, 38.41], [3.5, 14.8, 37.84], [1.74, 16.45, 37.02], [3.5, 12.75, 36.95], [1.74, 11.37, 36.63], [3.5, 0.99, 36.54], [1.74, 14.04, 36.05], [3.5, 15.8, 35.77], [1.74, 1.1, 35.09], [3.5, 11.4, 34.83], [1.74, 15.93, 34.33], [3.5, 14.04, 34.3], [1.74, 12.65, 34.14], [3.5, 0.47, 33.79], [1.74, 10.69, 33.01], [3.5, 15.57, 32.59], [1.74, 14.19, 32.4], [3.5, 12.35, 32.27], [1.74, 16.79, 31.86], [3.5, 10.08, 31.74], [1.74, 12.67, 30.7], [3.5, 14.35, 30.49], [1.74, 10.34, 30.3], [3.5, 16.83, 30.07], [1.74, 15.54, 29.42], [3.51, 11.97, 29.48], [1.75, 13.49, 28.47], [3.51, 9.89, 28.44], [1.74, 0.14, 27.96], [3.51, 15.25, 27.85], [1.74, 11.17, 27.89], [3.51, 12.99, 27.07], [1.74, 6.83, 39.11], [3.5, 8.46, 38.83], [1.74, 4.58, 38.44], [3.51, 2.59, 38.52], [1.74, 1.26, 38.41], [3.5, 6.24, 37.84], [1.74, 7.9, 37.02], [3.5, 4.19, 36.95], [1.74, 2.82, 36.63], [3.5, 9.55, 36.54], [1.74, 5.49, 36.05], [3.5, 7.24, 35.77], [1.74, 9.66, 35.09], [3.5, 2.85, 34.83], [1.74, 7.37, 34.33], [3.5, 5.48, 34.3], [1.74, 4.09, 34.14], [3.5, 9.03, 33.79], [1.74, 2.07, 32.98], [3.5, 7.07, 32.66], [1.74, 5.66, 32.5], [3.5, 3.72, 32.45], [1.74, 8.33, 31.96], [3.5, 1.4, 31.7], [1.74, 3.92, 31.03], [3.5, 5.68, 30.79], [1.74, 1.63, 30.29], [3.5, 8.42, 30.2], [1.74, 7.01, 29.93], [3.5, 3.32, 29.79], [1.74, 4.96, 28.98], [3.5, 1.38, 28.59], [1.74, 8.55, 28.31], [3.5, 6.64, 28.5], [1.74, 2.72, 28.05], [3.51, 4.46, 27.64]], "largest_force_eV_per_A": 0.022}, "notes_on_the_results": {"warnings": ["The slab of Mg₃BN₃ carries a field, by which its levels are put 0.83 eV lower at the interface than in its middle. The values are less sure for that.", "Alone, the slab of Mg₃BN₃ has states deep in its gap, as a face that isn't fully reconstructed does. Its bare levels, the dipole and the work may therefore be far from a real surface's, and so may the line-up where the crystals hardly bond.", "The joined cell has rearranged, moving an atom of Mg in Mg₃BN₃ by 1.2 Å, and another search could end elsewhere.", "Alone, the slab of Mg₃BN₃ has rearranged, moving an atom of N by 1.9 Å. Its bare levels are that slab's, and the work is measured against it.", "The method joins the film to the table's slab again only where under 0.5 J/m² of work is left, so this joined cell is the search's own, and may not be the lowest. A lower one would have a higher work, and could have another line-up and dipole.", "The comparison with measurements had each search's own bare slabs and joined cell, so it doesn't test a work that is found this way."], "why_null": "Values of bare_ionisation_energy_eV, bare_electron_affinity_eV and interface_dipole_eV that aren't known to be sound are left out."}, "run_times": ["structure search with the learned potential PET-MAD and D3 (170 atoms): 817 s on 16 vCPUs (AMD EPYC).", "r²SCAN+rVV10 potentials and edges of a bulk crystal in our DFT code (14 atoms): 5 s on 16 vCPUs (AMD EPYC).", "HSE06 band edges of a bulk crystal in our DFT code (14 atoms): 7 s on 16 vCPUs (AMD EPYC).", "r²SCAN+rVV10 relaxation of a slab in our DFT code, 7 runs (72 to 170 atoms): 118 to 1,184 s each on 16 vCPUs (AMD EPYC, Intel Xeon).", "r²SCAN+rVV10 single point of a slab in our DFT code, 7 runs (72 to 170 atoms): 43 to 473 s each on 16 vCPUs (AMD EPYC, Intel Xeon).", "r²SCAN+rVV10 single point of the table's slab in our DFT code (98 atoms): 86 s on 16 vCPUs (AMD EPYC).", "HSE06 band edges of Mg₃BN₃, at listed points and over the zone, in our DFT code (14 atoms): 11 s on 16 vCPUs (Intel Xeon)."]}